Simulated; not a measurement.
{"series": "Wet etching by F⁻, with 2 further water molecules: Si–OSiH₃, with OH or OSiH₃ on the centre", "what_changes": "the number of OSiH₃ groups on the centre", "about": "These values are gathered from the members' own records, and the series may have further members that aren't given here. A pair of members is compared in the methods that have both. The methods disagree on it if two put it in opposite orders, each by more than any stated margin, and it's otherwise too close to tell if one is within that margin. Signs are counted likewise. A percentage is null where the mean size is within the margin. Agreement between methods doesn't show that they're right.", "quantities": [{"quantity": "the free-energy barrier at 25 °C, in kJ/mol, as the largest rise from the separate reactants, their complex or an intermediate", "methods_and_checks": ["Each cluster is a free molecule, whose name gives the bond that breaks after a dash, or as atoms 1 and 2 of its SMILES, and one step's rate isn't a film's etch rate. The functionals' values are def2-TZVPD single points by PySCF 2.15.1, in SMD water unless another continuum is named, on B3LYP-D4's structures, which a learned potential proposed, and with B3LYP-D4's vibrations. Any CCSD(T) is Psi4 1.11's DLPNO, with MP2's correction to the basis limit and ωB97M-V's solvation. The separate reactants are the cluster alone, and the etchant with its waters, each at 1 mol/L but for water, which is pure. Every method's barrier is along the path whose top is the lowest found by ωB97M-V, though it may start from a minimum beside that path, and every method's highest free energy is on that same path, which needn't be the lowest by the other methods. These calculations missed their check against measurements. ωB97M-V's barriers are 13 kJ/mol (17%) off on average for molecules in water, and order 49 of 53 clearly different pairs rightly, but its differences are about as far off as the measured ones are large. Against films' etch rates it's 27 kJ/mol (30%) off for Si, Ge and their compounds, and 44 (54%) too low for metals' oxides. It orders only 24 of 35 clear pairs of films rightly, and wrongly makes nitride faster than silica in dilute HF, and Ge slower than Si in H₂O₂."], "members": [{"member": "Si(OH)₃–OSiH₃", "note": "Associative.", "ωB97M-V": 44.5, "PBE0-D3(BJ)": 51.3, "r²SCAN-D4": 45.9, "LC-ωPBE-D3(BJ)": 51.3, "CCSD(T)": 42.9, "ωB97M-V in C-PCM": 49.3}, {"member": "Si(OSiH₃)(OH)₂–OSiH₃", "note": "Associative.", "ωB97M-V": 50.7, "PBE0-D3(BJ)": 52.5, "r²SCAN-D4": 44.2, "LC-ωPBE-D3(BJ)": 61.5, "CCSD(T)": 54.0, "ωB97M-V in C-PCM": 44.7}], "agreement": {"margin": 4.0, "all methods": {"on_each_member's_sign": {"agree": 2, "disagree": 0}, "on_each_pair's_order": {"agree": 0, "disagree": 1}}, "PBE0-D3(BJ) against ωB97M-V": {"on_each_member's_sign": {"agree": 2, "disagree": 0}, "on_each_pair's_order": {"agree": 0, "disagree": 0, "too_close_to_tell": 1}, "mean_difference": 4.3, "mean_absolute_difference_as_percent_of_the_mean_size": 9.0, "mean_absolute_difference_in_changes_between_members_as_percent_of_their_mean_size": 80.6}, "r²SCAN-D4 against ωB97M-V": {"on_each_member's_sign": {"agree": 2, "disagree": 0}, "on_each_pair's_order": {"agree": 0, "disagree": 0, "too_close_to_tell": 1}, "mean_difference": -2.55, "mean_absolute_difference_as_percent_of_the_mean_size": 8.3, "mean_absolute_difference_in_changes_between_members_as_percent_of_their_mean_size": 127.4}, "LC-ωPBE-D3(BJ) against ωB97M-V": {"on_each_member's_sign": {"agree": 2, "disagree": 0}, "on_each_pair's_order": {"agree": 1, "disagree": 0}, "mean_difference": 8.8, "mean_absolute_difference_as_percent_of_the_mean_size": 18.5, "mean_absolute_difference_in_changes_between_members_as_percent_of_their_mean_size": 64.5}, "CCSD(T) against ωB97M-V": {"on_each_member's_sign": {"agree": 2, "disagree": 0}, "on_each_pair's_order": {"agree": 1, "disagree": 0}, "mean_difference": 0.85, "mean_absolute_difference_as_percent_of_the_mean_size": 5.1, "mean_absolute_difference_in_changes_between_members_as_percent_of_their_mean_size": 79.0}, "ωB97M-V in C-PCM against ωB97M-V": {"on_each_member's_sign": {"agree": 2, "disagree": 0}, "on_each_pair's_order": {"agree": 0, "disagree": 1}, "mean_difference": -0.6, "mean_absolute_difference_as_percent_of_the_mean_size": 11.3, "mean_absolute_difference_in_changes_between_members_as_percent_of_their_mean_size": 174.2}}}, {"quantity": "the path's highest free energy above the separate reactants at 25 °C, in kJ/mol", "methods_and_checks": ["Each cluster is a free molecule, whose name gives the bond that breaks after a dash, or as atoms 1 and 2 of its SMILES, and one step's rate isn't a film's etch rate. The functionals' values are def2-TZVPD single points by PySCF 2.15.1, in SMD water unless another continuum is named, on B3LYP-D4's structures, which a learned potential proposed, and with B3LYP-D4's vibrations. Any CCSD(T) is Psi4 1.11's DLPNO, with MP2's correction to the basis limit and ωB97M-V's solvation. The separate reactants are the cluster alone, and the etchant with its waters, each at 1 mol/L but for water, which is pure. Every method's barrier is along the path whose top is the lowest found by ωB97M-V, though it may start from a minimum beside that path, and every method's highest free energy is on that same path, which needn't be the lowest by the other methods. These calculations missed their check against measurements. ωB97M-V's barriers are 13 kJ/mol (17%) off on average for molecules in water, and order 49 of 53 clearly different pairs rightly, but its differences are about as far off as the measured ones are large. Against films' etch rates it's 27 kJ/mol (30%) off for Si, Ge and their compounds, and 44 (54%) too low for metals' oxides. It orders only 24 of 35 clear pairs of films rightly, and wrongly makes nitride faster than silica in dilute HF, and Ge slower than Si in H₂O₂."], "members": [{"member": "Si(OH)₃–OSiH₃", "ωB97M-V": 41.1, "PBE0-D3(BJ)": 44.1, "r²SCAN-D4": 32.8, "LC-ωPBE-D3(BJ)": 51.3, "CCSD(T)": 41.6, "ωB97M-V in C-PCM": 40.3}, {"member": "Si(OSiH₃)(OH)₂–OSiH₃", "ωB97M-V": 50.7, "PBE0-D3(BJ)": 52.5, "r²SCAN-D4": 40.3, "LC-ωPBE-D3(BJ)": 61.5, "CCSD(T)": 54.0, "ωB97M-V in C-PCM": 44.7}], "agreement": {"margin": 4.0, "all methods": {"on_each_member's_sign": {"agree": 2, "disagree": 0}, "on_each_pair's_order": {"agree": 1, "disagree": 0}}, "PBE0-D3(BJ) against ωB97M-V": {"on_each_member's_sign": {"agree": 2, "disagree": 0}, "on_each_pair's_order": {"agree": 1, "disagree": 0}, "mean_difference": 2.4, "mean_absolute_difference_as_percent_of_the_mean_size": 5.2, "mean_absolute_difference_in_changes_between_members_as_percent_of_their_mean_size": 12.5}, "r²SCAN-D4 against ωB97M-V": {"on_each_member's_sign": {"agree": 2, "disagree": 0}, "on_each_pair's_order": {"agree": 1, "disagree": 0}, "mean_difference": -9.35, "mean_absolute_difference_as_percent_of_the_mean_size": 20.4, "mean_absolute_difference_in_changes_between_members_as_percent_of_their_mean_size": 21.9}, "LC-ωPBE-D3(BJ) against ωB97M-V": {"on_each_member's_sign": {"agree": 2, "disagree": 0}, "on_each_pair's_order": {"agree": 1, "disagree": 0}, "mean_difference": 10.5, "mean_absolute_difference_as_percent_of_the_mean_size": 22.9, "mean_absolute_difference_in_changes_between_members_as_percent_of_their_mean_size": 6.3}, "CCSD(T) against ωB97M-V": {"on_each_member's_sign": {"agree": 2, "disagree": 0}, "on_each_pair's_order": {"agree": 1, "disagree": 0}, "mean_difference": 1.9, "mean_absolute_difference_as_percent_of_the_mean_size": 4.1, "mean_absolute_difference_in_changes_between_members_as_percent_of_their_mean_size": 29.2}, "ωB97M-V in C-PCM against ωB97M-V": {"on_each_member's_sign": {"agree": 2, "disagree": 0}, "on_each_pair's_order": {"agree": 1, "disagree": 0}, "mean_difference": -3.4, "mean_absolute_difference_as_percent_of_the_mean_size": 7.4, "mean_absolute_difference_in_changes_between_members_as_percent_of_their_mean_size": 54.2}}}]}